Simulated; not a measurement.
{"series": "180° walls in monolayers of SnS's type, with X and S above, X and Se below", "what_changes": "the element X", "about": "These values are gathered from the members' own records, and the series may have further members that aren't given here. A pair of members is compared in the methods that have both. The methods disagree on it if two put it in opposite orders, each by more than any stated margin, and it's otherwise too close to tell if one is within that margin. Signs are counted likewise. A percentage is null where the mean size is within the margin. Agreement between methods doesn't show that they're right.", "quantities": [{"quantity": "the lower wall's energy in the wider stripes, in meV/Å", "methods_and_checks": ["Plane-wave PAW DFT in VASP, for free-standing layers with static nuclei, each in its method's own structure. Each layer's type of structure is assumed, and it may never have been made in that form. These walls weren't checked against measurements."], "members": [{"member": "Ge₂SSe (Ge and S above, Ge and Se below)", "r²SCAN+rVV10": 173.53, "PBEsol": 48.22, "LDA": 46.08}, {"member": "Pb₂SSe (Pb and S above, Pb and Se below)", "note": "Its own record lists a doubt.", "r²SCAN+rVV10": 2.89}, {"member": "Sn₂SSe (Sn and S above, Sn and Se below)", "note": "Its own record lists a doubt.", "r²SCAN+rVV10": 55.86, "PBEsol": 10.38, "LDA": 9.16}], "agreement": {"margin": 0.1, "all methods": {"on_each_member's_sign": {"agree": 2, "disagree": 0}, "on_each_pair's_order": {"agree": 1, "disagree": 0}}, "PBEsol against r²SCAN+rVV10": {"on_each_member's_sign": {"agree": 2, "disagree": 0}, "on_each_pair's_order": {"agree": 1, "disagree": 0}, "mean_difference": -85.4, "mean_absolute_difference_as_percent_of_the_mean_size": 74.5, "mean_absolute_difference_in_changes_between_members_as_percent_of_their_mean_size": 67.8}, "LDA against r²SCAN+rVV10": {"on_each_member's_sign": {"agree": 2, "disagree": 0}, "on_each_pair's_order": {"agree": 1, "disagree": 0}, "mean_difference": -87.1, "mean_absolute_difference_as_percent_of_the_mean_size": 75.9, "mean_absolute_difference_in_changes_between_members_as_percent_of_their_mean_size": 68.6}}}]}